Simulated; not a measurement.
{"series": "On CuCl₂(001), one Cu atom takes 2 of a neutral base", "what_changes": "the ligand", "about": "These values are gathered from the members' own records, and the series may have further members that aren't given here. A pair of members is compared in the methods that have both. The methods disagree on it if two put it in opposite orders, each by more than any stated margin, and it's otherwise too close to tell if one is within that margin. Signs are counted likewise. A percentage is null where the mean size is within the margin. Agreement between methods doesn't show that they're right.", "quantities": [{"quantity": "the energy to take up the last ligand, in eV", "methods_and_checks": ["A model of a step in thermal atomic layer etching. Materials and reagents are varied systematically, so this pair needn't be a known or workable etch. Each value is the energy of its equation's right side less the left, so a large positive one is a very unfavourable step. What isn't in square brackets is a gas. Each gas is the one written molecule, though some would condense or form dimers, as those of Al and Ga do strongly. Plane-wave PAW DFT, with no zero-point terms. Learned potentials proposed the structures, r²SCAN+rVV10 converged them, and any other method is a single point on those. RPBE has no dispersion term, so can put a state that dispersion binds, as it does a large adsorbed molecule, far too high. This sort of step hasn't been checked against measurements on surfaces. With two or more ligands on the atom, one search alone can miss a far lower form. "], "members": [{"member": "CH₃CN", "note": "[Cu with 1 CH₃CN] + CH₃CN → [Cu with 2 CH₃CN]. In r²SCAN+rVV10 another spin of the surface lies within 0.3 eV, which the other methods didn't calculate and may prefer. With 1 CH₃CN, the Cu atom has moved 2.1 Å from its site, and is already partly removed. In r²SCAN+rVV10 the first CH₃CN's uptake costs 0.22 eV. So the state with one may be a forced one, or have a lower form, which makes the second's uptake look stronger. With 2 CH₃CN, the Cu atom has moved 2.4 Å from its site, and is already partly removed. By a learned potential, the surface with 2 CH₃CN on its Cu atom is metastable by about 0.3 eV. HSE06-D3(BJ), RPBE and rev-vdW-DF2 are less sure here. Its own record lists a doubt.", "r²SCAN+rVV10": -0.68, "HSE06-D3(BJ)": -0.81, "rev-vdW-DF2": -0.56, "RPBE": 0.18}, {"member": "CNCH₃", "note": "[Cu with 1 CNCH₃] + CNCH₃ → [Cu with 2 CNCH₃]. In r²SCAN+rVV10 another spin of the surface lies within 0.3 eV, which the other methods didn't calculate and may prefer. With 1 CNCH₃, the Cu atom has moved 2.1 Å from its site, and is already partly removed. In the surface with 1 CNCH₃ on its Cu atom, the gap has all but closed in r²SCAN+rVV10, and the methods can differ much over that. With 2 CNCH₃, the Cu atom has moved 2.5 Å from its site, and is already partly removed. By a learned potential, the surface with 2 CNCH₃ on its Cu atom is metastable by about 0.3 eV. HSE06-D3(BJ), RPBE and rev-vdW-DF2 are less sure here. Its own record lists a doubt.", "r²SCAN+rVV10": -0.74, "HSE06-D3(BJ)": -1.0, "rev-vdW-DF2": -0.28, "RPBE": 0.37}, {"member": "CO", "note": "[Cu with 1 CO] + CO → [Cu with 2 CO]. In r²SCAN+rVV10 another spin of the surface lies within 0.3 eV, which the other methods didn't calculate and may prefer. In r²SCAN+rVV10 the first CO's uptake costs 0.53 eV. So the state with one may be a forced one, or have a lower form, which makes the second's uptake look stronger. With 2 CO, the Cu atom has moved 3.1 Å from its site, and is already partly removed. On the surface the Cu ion changes its valence. In the surface with 2 CO on its Cu atom, the gap has all but closed in r²SCAN+rVV10, and the methods can differ much over that. HSE06-D3(BJ), RPBE and rev-vdW-DF2 are less sure here. Its own record lists a doubt.", "r²SCAN+rVV10": -0.23, "HSE06-D3(BJ)": 0.62}, {"member": "NH₃", "note": "[Cu with 1 NH₃] + NH₃ → [Cu with 2 NH₃]. With 2 NH₃, the Cu atom has moved 2.4 Å from its site, and is already partly removed. By a learned potential, the surface with 2 NH₃ on its Cu atom is metastable by about 0.3 eV. RPBE and rev-vdW-DF2 are less sure here.", "r²SCAN+rVV10": -0.63, "HSE06-D3(BJ)": -0.61, "rev-vdW-DF2": -0.61, "RPBE": -0.22}, {"member": "NMe₃", "note": "[Cu with 1 NMe₃] + NMe₃ → [Cu with 2 NMe₃]. With 2 NMe₃, the Cu atom has moved 3.8 Å from its site, and is already partly removed. NMe₃ is trimethylamine. By a learned potential, the surface with 2 NMe₃ on its Cu atom is metastable by about 0.7 eV. HSE06-D3(BJ), RPBE and rev-vdW-DF2 are less sure here.", "r²SCAN+rVV10": -0.04, "HSE06-D3(BJ)": -0.03, "rev-vdW-DF2": -0.29, "RPBE": 0.39}, {"member": "N₂H₄", "note": "[Cu with 1 N₂H₄] + N₂H₄ → [Cu with 2 N₂H₄]. With 2 N₂H₄, the Cu atom has moved 2.7 Å from its site, and is already partly removed. By a learned potential, the surface with 2 N₂H₄ on its Cu atom is metastable by about 0.2 eV. HSE06-D3(BJ), RPBE and rev-vdW-DF2 are less sure here.", "r²SCAN+rVV10": -1.54, "HSE06-D3(BJ)": -1.47, "rev-vdW-DF2": -1.26, "RPBE": -0.84}, {"member": "PEt₃", "note": "[Cu with 1 PEt₃] + PEt₃ → [Cu with 2 PEt₃]. In r²SCAN+rVV10 another spin of the surface lies within 0.3 eV, which the other methods didn't calculate and may prefer. With 2 PEt₃, the Cu atom has moved 2.9 Å from its site, and is already partly removed. PEt₃ is triethylphosphine. By a learned potential, the surface with 2 PEt₃ on its Cu atom is metastable by about 1.1 eV. HSE06-D3(BJ), RPBE and rev-vdW-DF2 are less sure here. Its own record lists a doubt.", "r²SCAN+rVV10": -1.2, "HSE06-D3(BJ)": -0.96, "rev-vdW-DF2": -1.46, "RPBE": -0.36}, {"member": "PF₃", "note": "[Cu with 1 PF₃] + PF₃ → [Cu with 2 PF₃]. In r²SCAN+rVV10 the first PF₃'s uptake costs 0.34 eV. So the state with one may be a forced one, or have a lower form, which makes the second's uptake look stronger. In r²SCAN+rVV10 another spin of the surface lies within 0.3 eV, which the other methods didn't calculate and may prefer. With 2 PF₃, the Cu atom has moved 3.1 Å from its site, and is already partly removed. On the surface the Cu ion changes its valence. In the surface with 2 PF₃ on its Cu atom, the gap has all but closed in r²SCAN+rVV10, and the methods can differ much over that. RPBE and rev-vdW-DF2 are less sure here. Its own record lists a doubt.", "r²SCAN+rVV10": -0.01, "HSE06-D3(BJ)": 0.75, "rev-vdW-DF2": -0.36, "RPBE": 0.09}, {"member": "PMe₃", "note": "[Cu with 1 PMe₃] + PMe₃ → [Cu with 2 PMe₃]. In r²SCAN+rVV10 another spin of the surface lies within 0.3 eV, which the other methods didn't calculate and may prefer. With 2 PMe₃, the Cu atom has moved 2.8 Å from its site, and is already partly removed. PMe₃ is trimethylphosphine. By a learned potential, the surface with 2 PMe₃ on its Cu atom is metastable by about 1.6 eV. HSE06-D3(BJ), RPBE and rev-vdW-DF2 are less sure here. Its own record lists a doubt.", "r²SCAN+rVV10": -0.9, "HSE06-D3(BJ)": -0.59, "rev-vdW-DF2": -1.26, "RPBE": -0.51}, {"member": "SMe₂", "note": "[Cu with 1 SMe₂] + SMe₂ → [Cu with 2 SMe₂]. With 2 SMe₂, the Cu atom has moved 2.5 Å from its site, and is already partly removed. SMe₂ is dimethyl sulfide. By a learned potential, the surface with 2 SMe₂ on its Cu atom is metastable by about 0.5 eV. HSE06-D3(BJ), RPBE and rev-vdW-DF2 are less sure here.", "r²SCAN+rVV10": -0.45, "HSE06-D3(BJ)": -0.45, "rev-vdW-DF2": -0.38, "RPBE": 0.07}, {"member": "THF", "note": "One of its states wasn't found as a sound minimum, though it may have one."}, {"member": "py", "note": "[Cu with 1 py] + pyridine → [Cu with 2 py]. With 2 py, the Cu atom has moved 2.5 Å from its site, and is already partly removed. py is pyridine. By a learned potential, the surface with 1 py on its Cu atom is metastable by about 0.3 eV. HSE06-D3(BJ), RPBE and rev-vdW-DF2 are less sure here.", "r²SCAN+rVV10": -0.79, "HSE06-D3(BJ)": -0.78, "rev-vdW-DF2": -0.77, "RPBE": 0.04}]}, {"quantity": "the energy for the atom to leave with its ligands, in eV", "methods_and_checks": ["A model of a step in thermal atomic layer etching. Materials and reagents are varied systematically, so this pair needn't be a known or workable etch. Each value is the energy of its equation's right side less the left, so a large positive one is a very unfavourable step. What isn't in square brackets is a gas. Each gas is the one written molecule, though some would condense or form dimers, as those of Al and Ga do strongly. Plane-wave PAW DFT, with no zero-point terms. Learned potentials proposed the structures, r²SCAN+rVV10 converged them, and any other method is a single point on those. RPBE has no dispersion term, so can put a state that dispersion binds, as it does a large adsorbed molecule, far too high. This sort of step hasn't been checked against measurements on surfaces. With two or more ligands on the atom, one search alone can miss a far lower form. "], "members": [{"member": "CH₃CN", "note": "[Cu with 2 CH₃CN] → [vacancy] + CuCl₂(CH₃CN)₂. With 2 CH₃CN, the Cu atom has moved 2.4 Å from its site, and is already partly removed. By a learned potential, the surface with 2 CH₃CN on its Cu atom is metastable by about 0.3 eV. HSE06-D3(BJ), RPBE and rev-vdW-DF2 are less sure here. Its own record lists a doubt.", "r²SCAN+rVV10": 2.57, "HSE06-D3(BJ)": 2.64, "rev-vdW-DF2": 2.57, "RPBE": 0.17}, {"member": "CNCH₃", "note": "[Cu with 2 CNCH₃] → [vacancy] + CuCl₂(CNCH₃)₂. In r²SCAN+rVV10 another spin of the surface lies within 0.3 eV, which the other methods didn't calculate and may prefer. With 2 CNCH₃, the Cu atom has moved 2.5 Å from its site, and is already partly removed. By a learned potential, the surface with 2 CNCH₃ on its Cu atom is metastable by about 0.3 eV. HSE06-D3(BJ), RPBE and rev-vdW-DF2 are less sure here. Its own record lists a doubt.", "r²SCAN+rVV10": 2.39, "HSE06-D3(BJ)": 2.49, "rev-vdW-DF2": 2.36, "RPBE": -0.04}, {"member": "CO", "note": "[Cu with 2 CO] → [vacancy] + CuCl₂(CO)₂. With 2 CO, the Cu atom has moved 3.1 Å from its site, and is already partly removed. On the surface the Cu ion changes its valence. In the surface with 2 CO on its Cu atom, the gap has all but closed in r²SCAN+rVV10, and the methods can differ much over that. HSE06-D3(BJ), RPBE and rev-vdW-DF2 are less sure here. Its own record lists a doubt.", "r²SCAN+rVV10": 2.0, "HSE06-D3(BJ)": 1.39, "rev-vdW-DF2": 2.05}, {"member": "NH₃", "note": "[Cu with 2 NH₃] → [vacancy] + CuCl₂(NH₃)₂. With 2 NH₃, the Cu atom has moved 2.4 Å from its site, and is already partly removed. By a learned potential, the surface with 2 NH₃ on its Cu atom is metastable by about 0.3 eV. HSE06-D3(BJ), RPBE and rev-vdW-DF2 are less sure here.", "r²SCAN+rVV10": 1.99, "HSE06-D3(BJ)": 2.04, "rev-vdW-DF2": 1.58, "RPBE": -0.15}, {"member": "NMe₃", "note": "[Cu with 2 NMe₃] → [vacancy] + CuCl₂(NMe₃)₂. With 2 NMe₃, the Cu atom has moved 3.8 Å from its site, and is already partly removed. By a learned potential, the surface with 2 NMe₃ on its Cu atom is metastable by about 0.7 eV. HSE06-D3(BJ), RPBE and rev-vdW-DF2 are less sure here.", "r²SCAN+rVV10": 1.54, "HSE06-D3(BJ)": 1.66, "rev-vdW-DF2": 1.47, "RPBE": -0.53}, {"member": "N₂H₄", "note": "[Cu with 2 N₂H₄] → [vacancy] + CuCl₂(N₂H₄)₂. With 2 N₂H₄, the Cu atom has moved 2.7 Å from its site, and is already partly removed. By a learned potential, the surface with 2 N₂H₄ on its Cu atom is metastable by about 0.2 eV. HSE06-D3(BJ), RPBE and rev-vdW-DF2 are less sure here.", "r²SCAN+rVV10": 2.89, "HSE06-D3(BJ)": 2.9, "rev-vdW-DF2": 2.54, "RPBE": 0.49}, {"member": "PEt₃", "note": "[Cu with 2 PEt₃] → [vacancy] + CuCl₂(PEt₃)₂. In r²SCAN+rVV10 another spin of the surface lies within 0.3 eV, which the other methods didn't calculate and may prefer. With 2 PEt₃, the Cu atom has moved 2.9 Å from its site, and is already partly removed. By a learned potential, the surface with 2 PEt₃ on its Cu atom is metastable by about 1.1 eV. HSE06-D3(BJ), RPBE and rev-vdW-DF2 are less sure here. Its own record lists a doubt.", "r²SCAN+rVV10": 2.54, "HSE06-D3(BJ)": 2.46, "rev-vdW-DF2": 2.91, "RPBE": -0.13}, {"member": "PF₃", "note": "[Cu with 2 PF₃] → [vacancy] + CuCl₂(PF₃)₂. In r²SCAN+rVV10 another spin of the surface lies within 0.3 eV, which the other methods didn't calculate and may prefer. With 2 PF₃, the Cu atom has moved 3.1 Å from its site, and is already partly removed. On the surface the Cu ion changes its valence. In the surface with 2 PF₃ on its Cu atom, the gap has all but closed in r²SCAN+rVV10, and the methods can differ much over that. HSE06-D3(BJ), RPBE and rev-vdW-DF2 are less sure here. Its own record lists a doubt.", "r²SCAN+rVV10": 1.83, "HSE06-D3(BJ)": 1.29, "rev-vdW-DF2": 1.88, "RPBE": 0.02}, {"member": "PMe₃", "note": "[Cu with 2 PMe₃] → [vacancy] + CuCl₂(PMe₃)₂. In r²SCAN+rVV10 another spin of the surface lies within 0.3 eV, which the other methods didn't calculate and may prefer. With 2 PMe₃, the Cu atom has moved 2.8 Å from its site, and is already partly removed. By a learned potential, the surface with 2 PMe₃ on its Cu atom is metastable by about 1.6 eV. HSE06-D3(BJ), RPBE and rev-vdW-DF2 are less sure here. Its own record lists a doubt.", "r²SCAN+rVV10": 2.26, "HSE06-D3(BJ)": 2.13, "rev-vdW-DF2": 2.67, "RPBE": 0.04}, {"member": "SMe₂", "note": "[Cu with 2 SMe₂] → [vacancy] + CuCl₂(SMe₂)₂. With 2 SMe₂, the Cu atom has moved 2.5 Å from its site, and is already partly removed. By a learned potential, the surface with 2 SMe₂ on its Cu atom is metastable by about 0.5 eV. HSE06-D3(BJ), RPBE and rev-vdW-DF2 are less sure here.", "r²SCAN+rVV10": 2.04, "HSE06-D3(BJ)": 2.2, "rev-vdW-DF2": 1.85, "RPBE": -0.28}, {"member": "THF", "note": "[Cu with 2 THF] → [vacancy] + CuCl₂(THF)₂. With 2 THF, the Cu atom has moved 2.4 Å from its site, and is already partly removed. By a learned potential, the surface with 2 THF on its Cu atom is metastable by about 0.7 eV. HSE06-D3(BJ), RPBE and rev-vdW-DF2 are less sure here.", "r²SCAN+rVV10": 2.38, "HSE06-D3(BJ)": 2.45, "rev-vdW-DF2": 2.36, "RPBE": -0.07}, {"member": "py", "note": "[Cu with 2 py] → [vacancy] + CuCl₂(py)₂. With 2 py, the Cu atom has moved 2.5 Å from its site, and is already partly removed. HSE06-D3(BJ), RPBE and rev-vdW-DF2 are less sure here.", "r²SCAN+rVV10": 2.3, "HSE06-D3(BJ)": 2.41, "rev-vdW-DF2": 1.92, "RPBE": -0.26}]}, {"quantity": "the energy of the whole removal from this site, in eV", "methods_and_checks": ["A model of a step in thermal atomic layer etching. Materials and reagents are varied systematically, so this pair needn't be a known or workable etch. Each value is the energy of its equation's right side less the left, so a large positive one is a very unfavourable step. What isn't in square brackets is a gas. Each gas is the one written molecule, though some would condense or form dimers, as those of Al and Ga do strongly. Plane-wave PAW DFT, with no zero-point terms. Learned potentials proposed the structures, r²SCAN+rVV10 converged them, and any other method is a single point on those. RPBE has no dispersion term, so can put a state that dispersion binds, as it does a large adsorbed molecule, far too high. This sort of step hasn't been checked against measurements on surfaces. With two or more ligands on the atom, one search alone can miss a far lower form. "], "members": [{"member": "CH₃CN", "note": "[surface] + 2 CH₃CN → [vacancy] + CuCl₂(CH₃CN)₂. HSE06-D3(BJ), RPBE and rev-vdW-DF2 are less sure here. Its own record lists a doubt.", "r²SCAN+rVV10": 2.11, "HSE06-D3(BJ)": 2.31, "rev-vdW-DF2": 1.71, "RPBE": 0.66}, {"member": "CNCH₃", "note": "[surface] + 2 CNCH₃ → [vacancy] + CuCl₂(CNCH₃)₂. HSE06-D3(BJ), RPBE and rev-vdW-DF2 are less sure here. Its own record lists a doubt.", "r²SCAN+rVV10": 1.35, "HSE06-D3(BJ)": 1.67, "rev-vdW-DF2": 0.86, "RPBE": -0.21}, {"member": "CO", "note": "[surface] + 2 CO → [vacancy] + CuCl₂(CO)₂. HSE06-D3(BJ), RPBE and rev-vdW-DF2 are less sure here. Its own record lists a doubt.", "r²SCAN+rVV10": 2.29, "HSE06-D3(BJ)": 2.74, "rev-vdW-DF2": 1.78, "RPBE": 0.65}, {"member": "NH₃", "note": "[surface] + 2 NH₃ → [vacancy] + CuCl₂(NH₃)₂. HSE06-D3(BJ), RPBE and rev-vdW-DF2 are less sure here.", "r²SCAN+rVV10": 1.17, "HSE06-D3(BJ)": 1.34, "rev-vdW-DF2": 0.8, "RPBE": -0.24}, {"member": "NMe₃", "note": "[surface] + 2 NMe₃ → [vacancy] + CuCl₂(NMe₃)₂. HSE06-D3(BJ), RPBE and rev-vdW-DF2 are less sure here.", "r²SCAN+rVV10": 1.08, "HSE06-D3(BJ)": 1.34, "rev-vdW-DF2": 0.76, "RPBE": 0.22}, {"member": "N₂H₄", "note": "[surface] + 2 N₂H₄ → [vacancy] + CuCl₂(N₂H₄)₂. HSE06-D3(BJ), RPBE and rev-vdW-DF2 are less sure here.", "r²SCAN+rVV10": 0.86, "HSE06-D3(BJ)": 1.14, "rev-vdW-DF2": 0.52, "RPBE": -0.36}, {"member": "PEt₃", "note": "[surface] + 2 PEt₃ → [vacancy] + CuCl₂(PEt₃)₂. HSE06-D3(BJ), RPBE and rev-vdW-DF2 are less sure here. Its own record lists a doubt.", "r²SCAN+rVV10": 0.31, "HSE06-D3(BJ)": 0.51, "rev-vdW-DF2": -0.06, "RPBE": -0.55}, {"member": "PF₃", "note": "[surface] + 2 PF₃ → [vacancy] + CuCl₂(PF₃)₂. HSE06-D3(BJ), RPBE and rev-vdW-DF2 are less sure here. Its own record lists a doubt.", "r²SCAN+rVV10": 2.15, "HSE06-D3(BJ)": 2.56, "rev-vdW-DF2": 1.92, "RPBE": 0.92}, {"member": "PMe₃", "note": "[surface] + 2 PMe₃ → [vacancy] + CuCl₂(PMe₃)₂. HSE06-D3(BJ), RPBE and rev-vdW-DF2 are less sure here. Its own record lists a doubt.", "r²SCAN+rVV10": 0.48, "HSE06-D3(BJ)": 0.72, "rev-vdW-DF2": 0.12, "RPBE": -0.63}, {"member": "SMe₂", "note": "[surface] + 2 SMe₂ → [vacancy] + CuCl₂(SMe₂)₂. HSE06-D3(BJ), RPBE and rev-vdW-DF2 are less sure here.", "r²SCAN+rVV10": 1.31, "HSE06-D3(BJ)": 1.58, "rev-vdW-DF2": 0.87, "RPBE": 0.11}, {"member": "THF", "note": "[surface] + 2 THF → [vacancy] + CuCl₂(THF)₂. HSE06-D3(BJ), RPBE and rev-vdW-DF2 are less sure here.", "r²SCAN+rVV10": 1.87, "HSE06-D3(BJ)": 2.11, "rev-vdW-DF2": 1.57, "RPBE": 0.91}, {"member": "py", "note": "[surface] + 2 pyridine → [vacancy] + CuCl₂(py)₂. HSE06-D3(BJ), RPBE and rev-vdW-DF2 are less sure here.", "r²SCAN+rVV10": 1.18, "HSE06-D3(BJ)": 1.37, "rev-vdW-DF2": 0.81, "RPBE": 0.04}], "agreement": {"margin": 0.03, "all methods but RPBE": {"on_each_member's_sign": {"agree": 11, "disagree": 1}, "on_each_pair's_order": {"agree": 61, "disagree": 1, "too_close_to_tell": 4}}, "all methods": {"on_each_member's_sign": {"agree": 7, "disagree": 5}, "on_each_pair's_order": {"agree": 52, "disagree": 10, "too_close_to_tell": 4}}, "HSE06-D3(BJ) against r²SCAN+rVV10": {"on_each_member's_sign": {"agree": 12, "disagree": 0}, "on_each_pair's_order": {"agree": 63, "disagree": 0, "too_close_to_tell": 3}, "mean_difference": 0.269, "mean_absolute_difference_as_percent_of_the_mean_size": 20.0, "mean_absolute_difference_in_changes_between_members_as_percent_of_their_mean_size": 12.8}, "rev-vdW-DF2 against r²SCAN+rVV10": {"on_each_member's_sign": {"agree": 11, "disagree": 1}, "on_each_pair's_order": {"agree": 63, "disagree": 1, "too_close_to_tell": 2}, "mean_difference": -0.375, "mean_absolute_difference_as_percent_of_the_mean_size": 27.8, "mean_absolute_difference_in_changes_between_members_as_percent_of_their_mean_size": 11.9}, "RPBE against r²SCAN+rVV10": {"on_each_member's_sign": {"agree": 7, "disagree": 5}, "on_each_pair's_order": {"agree": 52, "disagree": 10, "too_close_to_tell": 4}, "mean_difference": -1.22, "mean_absolute_difference_as_percent_of_the_mean_size": 90.6, "mean_absolute_difference_in_changes_between_members_as_percent_of_their_mean_size": 40.1}}}, {"quantity": "the energy of the whole removal from the bulk crystal, in eV", "methods_and_checks": ["A model of a step in thermal atomic layer etching. Materials and reagents are varied systematically, so this pair needn't be a known or workable etch. Each value is the energy of its equation's right side less the left, so a large positive one is a very unfavourable step. What isn't in square brackets is a gas. Each gas is the one written molecule, though some would condense or form dimers, as those of Al and Ga do strongly. Plane-wave PAW DFT, with no zero-point terms. Learned potentials proposed the structures, r²SCAN+rVV10 converged them, and any other method is a single point on those. RPBE has no dispersion term, so can put a state that dispersion binds, as it does a large adsorbed molecule, far too high. This sort of step hasn't been checked against measurements on surfaces. With two or more ligands on the atom, one search alone can miss a far lower form. "], "members": [{"member": "CH₃CN", "note": "[Cu's share of the crystal] + 2 CH₃CN → CuCl₂(CH₃CN)₂. Its own record lists a doubt.", "r²SCAN+rVV10": 0.56, "HSE06-D3(BJ)": 0.72, "rev-vdW-DF2": 0.48, "RPBE": -0.07}, {"member": "CNCH₃", "note": "[Cu's share of the crystal] + 2 CNCH₃ → CuCl₂(CNCH₃)₂. Its own record lists a doubt.", "r²SCAN+rVV10": -0.21, "HSE06-D3(BJ)": 0.07, "rev-vdW-DF2": -0.37, "RPBE": -0.94}, {"member": "CO", "note": "[Cu's share of the crystal] + 2 CO → CuCl₂(CO)₂. Its own record lists a doubt.", "r²SCAN+rVV10": 0.74, "HSE06-D3(BJ)": 1.14, "rev-vdW-DF2": 0.55, "RPBE": -0.07}, {"member": "NH₃", "note": "[Cu's share of the crystal] + 2 NH₃ → CuCl₂(NH₃)₂.", "r²SCAN+rVV10": -0.39, "HSE06-D3(BJ)": -0.25, "RPBE": -0.96}, {"member": "NMe₃", "note": "[Cu's share of the crystal] + 2 NMe₃ → CuCl₂(NMe₃)₂.", "r²SCAN+rVV10": -0.48, "HSE06-D3(BJ)": -0.25, "rev-vdW-DF2": -0.47, "RPBE": -0.51}, {"member": "N₂H₄", "note": "[Cu's share of the crystal] + 2 N₂H₄ → CuCl₂(N₂H₄)₂.", "r²SCAN+rVV10": -0.7, "HSE06-D3(BJ)": -0.45, "rev-vdW-DF2": -0.71, "RPBE": -1.09}, {"member": "PEt₃", "note": "[Cu's share of the crystal] + 2 PEt₃ → CuCl₂(PEt₃)₂. Its own record lists a doubt.", "r²SCAN+rVV10": -1.24, "HSE06-D3(BJ)": -1.09, "rev-vdW-DF2": -1.29, "RPBE": -1.28}, {"member": "PF₃", "note": "[Cu's share of the crystal] + 2 PF₃ → CuCl₂(PF₃)₂. Its own record lists a doubt.", "r²SCAN+rVV10": 0.6, "HSE06-D3(BJ)": 0.97, "rev-vdW-DF2": 0.7, "RPBE": 0.2}, {"member": "PMe₃", "note": "[Cu's share of the crystal] + 2 PMe₃ → CuCl₂(PMe₃)₂. Its own record lists a doubt.", "r²SCAN+rVV10": -1.07, "HSE06-D3(BJ)": -0.88, "rev-vdW-DF2": -1.11, "RPBE": -1.36}, {"member": "SMe₂", "note": "[Cu's share of the crystal] + 2 SMe₂ → CuCl₂(SMe₂)₂.", "r²SCAN+rVV10": -0.25, "HSE06-D3(BJ)": -0.02, "rev-vdW-DF2": -0.35, "RPBE": -0.62}, {"member": "THF", "note": "[Cu's share of the crystal] + 2 THF → CuCl₂(THF)₂.", "r²SCAN+rVV10": 0.32, "HSE06-D3(BJ)": 0.51, "rev-vdW-DF2": 0.35, "RPBE": 0.18}, {"member": "py", "note": "[Cu's share of the crystal] + 2 pyridine → CuCl₂(py)₂.", "r²SCAN+rVV10": -0.37, "HSE06-D3(BJ)": -0.23}]}]}